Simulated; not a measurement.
{"reaction": "SiBr4 + SiF2 → SiBr3SiBrF2", "what": "Insertion in the gas: SiF2 inserts into the Si–Br bond.", "about": "One reaction of two uncharged molecules in the gas. The first is a precursor for atomic layer or chemical vapour deposition, a fragment of one or the product of its earlier exchanges, and the other a co-reactant, etchant, by-product or radical that it may meet. Such reactions run where doses overlap, and are only analogues of those on a surface. The reaction was listed by rule, so the same pair may react faster in another way, and its molecules may never have been made. Each is taken as a monomer, though some, such as BH3 and many of Al's, dimerise. Formulas show which atoms are joined, and no multiple bonds.", "method": {"program": "PySCF 2.15.1, in Gaussian basis sets with density fitting. Elements beyond Kr have scalar-relativistic core potentials, and lighter ones no relativity.", "search": "The learned potential OrbMol-v2 searched each molecule's shapes, conformers and spins. It sought the path from random guesses with the bonds half made, and by drawing the free molecules together, and followed each saddle down on both sides. Isomers of one complex are taken to interconvert freely.", "structures": "The lowest few forms of each molecule and the lowest path's saddles were relaxed in ωB97X-D3(BJ), in def2-TZVP with def2-SVP on C and H. So were that path's intermediates, and the reactants' complex and the deepest one where the potential binds them by over 34 kJ/mol, in one whole spin. That functional also gave the harmonic vibrations (by finite differences), the dipoles, the Mayer bond orders and the Hirshfeld charges, whose free atoms are spherical, spin-restricted Hartree–Fock ones.", "energies": "Single points on those structures in def2-TZVPD, with no counterpoise correction. ωB97M-V is the main method, and each molecule has the spin that is lowest in it. Open shells are unrestricted, and so is a singlet saddle, pair's complex or molecule with a partly filled d shell, where ωB97X-D3(BJ) finds that lower. Those states were tested for stability only in that functional, from which the others start. The d⁰ molecules of Cr, Ru and Os were tested too, unless a doubt says otherwise, but are taken as open shells only where all four functionals prefer that by 8 kJ/mol or more, since exact exchange favours it. Other singlet molecules are restricted and untested. r²SCAN has no exact exchange, and usually puts barriers too low. Spin–orbit coupling is left out, but for the levels of free O, OH and halogen atoms, which are from separate first-order PBE0 runs in our DFT code.", "CCSD(T)": "On restricted Hartree–Fock orbitals with a frozen core, in def2-TZVPP, plus MP2's change on going to def2-QZVPP. It isn't extrapolated to a complete basis. Transition metals' outer s and p shells, and the d shells of Ga to Br and In to I, are correlated in these valence bases with no counterpoise correction, which overbinds their saddles and complexes (by up to 26 kJ/mol, or 39%, in a few tests in MP2).", "thermal_terms": "Ideal gases at 1 bar, of rigid rotors with unscaled harmonic vibrations, each in one conformer. The entropy of modes under about 100 cm⁻¹ is damped by Grimme's formula. All the methods share these terms.", "rates": "Transition-state theory from the free reactants over each saddle, with Eckart's tunnelling. That is in series with their meeting, as hard spheres 5 Å across, and with the products' parting, by detailed balance with such a meeting (or for a single product, with its falling apart at kT/h). They're forward rates, in the limit of high pressure, with any complex in a steady state. An error of 10 kJ/mol changes one eightfold at 300 °C. The shared entropies' error can be tenfold too, and isn't in the spread."}, "known_errors": ["Against measurements on small molecules, ωB97M-V missed three of our five marks. Its reaction enthalpies are off by 7 kJ/mol on average (8%) in 27 cases with no transition metal, which passed, and by 20 (24%) in 14 with one, which missed. Its 16 rates of abstraction are off threefold on average, which passed. Its 12 other rates are off twentyfold, and their changes between like cases by 106%, which missed. The worst are its only two of transition metals: Ti(NMe2)4 with NH3 is ten million times too slow, for no known reason, and Fe(CO)4 with H2, which changes spin, 20,000 times too fast. Its 20 activation energies are off by 7 kJ/mol (42%), which missed. In that order CCSD(T), which lacks that Ti case, is off by 6%, 16%, elevenfold, eightfold and 21%. Four more cases have no calculated rate. Nearly all the rates are of silanes and germanes, and none is of Mo, W, Ru, Rh or Ir, nor of an exchange between centres, a silylation, an addition to an oxo or a transfer of O.", "In 47 random cases with a rate, most of them small, a separate search from other random starts gave one over ten times higher in 1 (2%), by 300,000 times, and over ten times lower in 2.", "DFT refines only the potential's lowest saddle for a stage, unless that fails. "], "molecules": {"SiBr4": {"spin": "singlet", "reacting_bonds": ["Si–Br 2.18 Å, order 1.26"], "charges_e": ["Si +0.25"], "dipole_D": 0.01, "symmetry_number": 12}, "SiF2": {"spin": "singlet", "dipole_D": 1.09, "symmetry_number": 2}, "SiBr3SiBrF2": {"spin": "singlet", "reacting_bonds": ["Si–Si 2.31 Å, order 0.90", "Si–Br 2.18 Å, order 1.23"], "charges_e": ["Si +0.19", "Si +0.37"], "dipole_D": 0.82, "symmetry_number": 1}}, "the_parted_bond_in_the_product": "Si–Br 3.67 Å, order 0.04", "reaction_enthalpy_at_298_K_kJ_mol": {"ωB97M-V": -123.3, "PW6B95-D3(BJ)": -139.0, "PBE0-D3(BJ)": -156.0, "r²SCAN-D4": -162.1, "CCSD(T)": -139.0, "range": "38.8 kJ/mol, 27% of their mean size", "signs": "agree"}, "of_which_zero_point_kJ_mol": 7.4, "reaction_entropy_at_298_K_J_mol_K": -153.4, "ωB97M-V_reaction_free_energy_at_1_bar_kJ_mol": {"100 °C": -65.2, "200 °C": -48.6, "300 °C": -32.1, "400 °C": -15.7}, "paths": [{"whole_spin": "singlet", "tries": 216, "path": "The lowest found. A lower one may exist.", "stages": [{"saddle_between": "the reactants' complex and the product, by descents in DFT", "imaginary_mode_cm-1": "136i", "enthalpy_over_the_free_reactants_at_298_K_kJ_mol": {"ωB97M-V": 66.3, "PW6B95-D3(BJ)": 48.2, "PBE0-D3(BJ)": 38.4, "r²SCAN-D4": 37.9, "CCSD(T)": 66.1, "range": "28.4 kJ/mol, 55% of their mean size", "signs": "agree"}, "of_which_zero_point_kJ_mol": 3.3, "entropy_at_298_K_J_mol_K": -160.3, "parting": ["Si–Br 2.31 Å, order 0.92"], "forming": ["Si–Si 2.55 Å, order 0.65", "Si–Br 2.64 Å, order 0.46"], "charge_on_the_first_reactants_atoms_e": -0.01, "structure_Å": "Br 0.00 0.00 0.00; Si -1.58 -1.33 0.77; Br -3.76 -0.75 0.26; Br -1.44 -2.99 -0.73; Br -1.27 -2.47 2.63; F -3.53 0.48 3.35; Si -2.50 0.61 2.15; F -2.70 2.10 1.62"}]}], "rates": {"°C": [100, 200, 300, 400], "log10_rate_constant_cm3_per_molecule_and_s": {"ωB97M-V": [-24.2, -22.1, -20.7, -19.7], "PW6B95-D3(BJ)": [-21.6, -20.1, -19.1, -18.3], "PBE0-D3(BJ)": [-20.3, -19.0, -18.2, -17.6], "r²SCAN-D4": [-20.2, -19.0, -18.1, -17.5], "CCSD(T)": [-24.1, -22.1, -20.7, -19.7], "range": [4.0, 3.1, 2.6, 2.2]}, "ωB97M-V_log10_chance_per_collision": [-14.6, -12.6, -11.3, -10.3], "ωB97M-V_limited_at_300_°C_by": "a saddle", "ωB97M-V_tunnelling_factor_at_the_highest_saddle": [1.0, 1.0, 1.0, 1.0]}, "doubts": ["A single product has to lose its energy in collisions, so at a reactor's low pressure the rate can be far lower, or the product may fall apart in another way."], "run_times": ["search over shapes, conformers and spins, with the learned potential OrbMol-v2, 3 runs (3 to 8 atoms): 10 to 17 s each on 4 vCPUs (AMD EPYC, Intel Xeon).", "ωB97X-D3(BJ) relaxations and vibrations, and single points in four functionals, in PySCF (5 atoms): 312 s on 8 vCPUs (AMD EPYC).", "ωB97X-D3(BJ) relaxations and vibrations, and single points in four functionals, in PySCF (3 atoms): 40 s on 4 vCPUs (AMD EPYC).", "ωB97X-D3(BJ) relaxations and vibrations, and single points in four functionals, in PySCF (8 atoms): 778 s on 16 vCPUs (Intel Xeon).", "search for a reaction's path, with the learned potential OrbMol-v2, 2 runs (8 atoms): 139 to 222 s each on 16 vCPUs (AMD EPYC).", "ωB97X-D3(BJ) saddle search and vibrations, and single points in four functionals, in PySCF, 2 runs (8 atoms): 2,394 to 3,085 s each on 16 vCPUs (AMD EPYC).", "ωB97X-D3(BJ) relaxation of a complex, its vibrations, and single points in four functionals, in PySCF (8 atoms): 1,398 s on 16 vCPUs (AMD EPYC).", "CCSD(T) in a triple-zeta basis, and MP2 in that and a quadruple-zeta one, in PySCF, 3 runs (8 atoms): 1,999 to 2,997 s each on 32 vCPUs (AMD EPYC, Intel Xeon).", "CCSD(T) in a triple-zeta basis, and MP2 in that and a quadruple-zeta one, in PySCF (5 atoms): 351 s on 16 vCPUs (AMD EPYC).", "CCSD(T) in a triple-zeta basis, and MP2 in that and a quadruple-zeta one, in PySCF (3 atoms): 43 s on 4 vCPUs (AMD EPYC)."]}